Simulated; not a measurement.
{"formula": "Cs3YSb2", "space_group": "Ibam", "property": "orbital make-up of the electronic states", "method": {"name": "r²SCAN+rVV10, with Löwdin's projections of the states", "program": "our DFT code", "known_error": "In our tests on 61 crystals, our DFT code and VASP agreed within 0.05 eV on a centre and 1 point on a share nine times in ten, but another choice of orbitals often changes a share by 10 to 60% of itself, and typically moves a centre by 0.1 eV, or by 0.3 for an early metal's d and 0.7 for a metal's p."}, "notes": ["Our DFT code projects the states on free atoms' orbitals, made orthogonal by Löwdin's method, and our own script averages over energy, so counts and shares are approximate.", "A shell's centre is the mean energy of the middle 80% of its filled states, over all its element's atoms, and its marks are the means around their 10% and 90% points. Its count includes its share of the bonds, so a formally empty shell has one too.", "Energies are from the valence-band top, and states are counted down to −17 eV. A shell may have gaps between its marks, so its centre is a mean and needn't be a level. Weight in a distant band can pull a mark far out, and the centre too.", "The shares of the highest filled and the lowest empty state are means over any states that are degenerate with them. Those within 0.3 eV can differ, since a flatter band nearby can outweigh that state.", "The empty d shell of Cs isn't projected on, so the other atoms' shares take in part of that weight.", "The d shell of Y is wide enough to take in part of the neighbours' states, so its weight in the filled states can be too high.", "These states are calculated without spin–orbit coupling, which would split Cs 5p and Sb 5p.", "The remaining notes are on the crystal's structure and ground state.", "Without spin–orbit coupling, a narrow gap in r²SCAN+rVV10 of a compound of Sb, Te, Hg or Tl can be too wide as well as too narrow."], "caution": "Some of these results are doubtful; see the notes after them.", "structure": {"cell": {"a": 8.988, "b": 16.967, "c": 7.76}, "sites": [["Cs", "4a", 0, 0, 0.25], ["Cs", "8j", 0.2299, 0.3186, 0], ["Y", "4b", 0.5, 0, 0.25], ["Sb", "8j", 0.1851, 0.5971, 0]], "relaxed_in": "r²SCAN+rVV10", "starting_structure": "a guess, made by putting other elements into another crystal's structure, and relaxing or resizing it with learned potentials"}, "values": {"filled_shells": {"Cs 5p": {"electrons_per_atom": 6.0, "centre_eV": -9.77, "lower_mark_eV": -10.1, "upper_mark_eV": -9.4}, "Y 4d": {"electrons_per_atom": 1.9, "centre_eV": null, "lower_mark_eV": null, "upper_mark_eV": -0.6}, "Sb 5s": {"electrons_per_atom": 1.7, "centre_eV": -7.78, "lower_mark_eV": -8.5, "upper_mark_eV": -7.6}, "Sb 5p": {"electrons_per_atom": 4.4, "centre_eV": -0.95, "lower_mark_eV": -1.8, "upper_mark_eV": -0.5}}, "shares_within_0.3_eV_of_the_valence_band_top_percent": {"Sb 5p": 89, "Y 4d": 4, "the rest": 8}, "shares_within_0.3_eV_of_the_conduction_band_bottom_percent": {"Y 4d": 45, "Sb 5s": 4, "Sb 5p": 3, "the rest": 48}, "shares_of_the_highest_filled_state_percent": {"Sb 5p": 93, "Y 4d": 1, "the rest": 6}, "shares_of_the_lowest_empty_state_percent": {"Y 4d": 16, "Sb 5s": 14, "the rest": 70}}, "ground_state": {"method": "r²SCAN+rVV10", "program": "our DFT code", "energy_above_hull_meV_per_atom": 20, "magnetic_order": "none"}, "notes_on_the_results": {"notes": ["Part of Y 4d lies far down, among the s bands, which pull its lower mark down to −6.6 eV, and can pull its centre too, which comes out at −1.45 eV, so neither is given as a value.", "The highest energy at which Cs 5p holds most of the states is −9.16 eV, and the next band begins 0.90 eV above that.", "The rest of the states lies in shells that aren't named, such as most elements' outer s, or in no orbital, as between the atoms. At the conduction-band bottom it is so large that the named shells are a poor description. Most metals' empty p shells aren't projected on, so their neighbours' counts and shares take in part of that weight."]}, "run_times": {"this_property": ["Our DFT code, r²SCAN+rVV10 single point with density of states (12 atoms, 4×4×4 k-mesh, 8×8×8 k-mesh for the density of states): 56 s on 16 vCPUs (Intel Xeon)."]}}